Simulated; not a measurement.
{"series": "Adsorption of the compounds MCl4 on Pt(111), with a quarter layer of O in fcc hollows (2×2)", "what_changes": "the central atom M", "about": "These values are gathered from the members' own records, and the series may have further members that aren't given here. A pair of members is compared in the methods that have both. The methods disagree on it if two put it in opposite orders, each by more than any stated margin, and it's otherwise too close to tell if one is within that margin. Signs are counted likewise. A percentage is null where the mean size is within the margin. Agreement between methods doesn't show that they're right.", "quantities": [{"quantity": "adsorption energy, in eV", "methods_and_checks": ["Plane-wave PAW DFT, with one adsorbate in a periodic slab's cell. A learned potential proposed the poses, r²SCAN+rVV10 relaxed the best, and the other functionals took its lowest structure, which they relaxed again on metals and left as it was elsewhere, so another form may be lower in them. Each value is for the lowest structure found in which the adsorbate stays whole, counted from the clean slab and the free adsorbate, and is negative for binding. A member that reacted in every start, or in effect in its lowest structure, is missing. Reactions weren't searched for and no barrier was calculated, so a member with no remark on a lower product may be only metastable too. Members can also differ in their cell, as each one's coverage shows, and unlike surfaces in their slab's thickness and in how fully they're ended."], "members": [{"member": "SiCl4", "note": "0.9 per nm²; Si bonded to the surface's O at 1.73 Å, with 2 Si–Cl bonds much stretched, with 1 Pt–O bond of the slab opened; the search also met a lower product of a reaction, at -1.81 eV in r²SCAN+rVV10; its class is unchecked against measurements; its own record has a doubt", "r²SCAN+rVV10": -0.7, "rev-vdW-DF2": -0.51}, {"member": "TiCl4", "note": "0.9 per nm²; Ti bonded to the surface's O at 1.71 Å, with 2 Pt–O bonds of the slab opened; its class is unchecked against measurements; its own record has a doubt", "r²SCAN+rVV10": -2.19, "rev-vdW-DF2": -1.81, "vdW-DF2": -1.07}, {"member": "ZrCl4", "note": "0.9 per nm²; Zr bonded to the surface's O at 1.86 Å, with 2 Pt–O bonds of the slab opened; its class is unchecked against measurements", "r²SCAN+rVV10": -2.18, "rev-vdW-DF2": -1.81, "vdW-DF2": -1.12}, {"member": "HfCl4", "note": "0.9 per nm²; Hf bonded to the surface's O at 1.87 Å, with 2 Pt–O bonds of the slab opened; its class is unchecked against measurements", "r²SCAN+rVV10": -2.08, "rev-vdW-DF2": -1.69, "vdW-DF2": -1.01}], "agreement": {"margin": 0.05, "all methods": {"on_each_member's_sign": {"agree": 4, "disagree": 0}, "on_each_pair's_order": {"agree": 5, "disagree": 0, "too_close_to_tell": 1}}, "rev-vdW-DF2 against r²SCAN+rVV10": {"on_each_member's_sign": {"agree": 4, "disagree": 0}, "on_each_pair's_order": {"agree": 5, "disagree": 0, "too_close_to_tell": 1}, "mean_difference": 0.333, "mean_absolute_difference_as_percent_of_the_mean_size": 18.6, "mean_absolute_difference_in_changes_between_members_as_percent_of_their_mean_size": 13.3}, "vdW-DF2 against r²SCAN+rVV10": {"on_each_member's_sign": {"agree": 3, "disagree": 0}, "on_each_pair's_order": {"agree": 2, "disagree": 0, "too_close_to_tell": 1}, "mean_difference": 1.08, "mean_absolute_difference_as_percent_of_the_mean_size": 50.4, "mean_absolute_difference_in_changes_between_members_as_percent_of_their_mean_size": 54.5}}}]}